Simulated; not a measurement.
{"reaction": "Mo((CH3)3CN)2(N(CH3)2)2 + N2H4 → Mo((CH3)3CN)2(N(CH3)2)(NH2NH) + HN(CH3)2", "what": "Protolysis in the gas: the NH2NH of N2H4 takes the place of N(CH3)2 on Mo, and that leaves with its H.", "abbreviations": {"(CH3)3CN": "tert-butylimido, bound by N"}, "about": "One reaction of two uncharged molecules in the gas. The first is a precursor for atomic layer or chemical vapour deposition, a fragment of one or the product of its earlier exchanges, and the other a co-reactant, etchant, by-product or radical that it may meet. Such reactions run where doses overlap, and are only analogues of those on a surface. The reaction was listed by rule, so the same pair may react faster in another way, and its molecules may never have been made. Each is taken as a monomer, though some, such as BH3 and many of Al's, dimerise. Formulas show which atoms are joined, and no multiple bonds.", "method": {"program": "PySCF 2.15.1, in Gaussian basis sets with density fitting. Elements beyond Kr have scalar-relativistic core potentials, and lighter ones no relativity.", "search": "The learned potential OrbMol-v2 searched each molecule's shapes, conformers and spins. It sought the path from random guesses with the bonds half made, and by drawing the free molecules together, and followed each saddle down on both sides. Isomers of one complex are taken to interconvert freely.", "structures": "The lowest few forms of each molecule and the lowest path's saddles were relaxed in ωB97X-D3(BJ), in def2-TZVP with def2-SVP on C and H. So were that path's intermediates, and the reactants' complex and the deepest one where the potential binds them by over 34 kJ/mol, in one whole spin. That functional also gave the harmonic vibrations (by finite differences), the dipoles, the Mayer bond orders and the Hirshfeld charges, whose free atoms are spherical, spin-restricted Hartree–Fock ones.", "energies": "Single points on those structures in def2-TZVPD, with no counterpoise correction. ωB97M-V is the main method, and each molecule has the spin that is lowest in it. Open shells are unrestricted, and so is a singlet saddle, pair's complex or molecule with a partly filled d shell, where ωB97X-D3(BJ) finds that lower. Those states were tested for stability only in that functional, from which the others start. The d⁰ molecules of Cr, Ru and Os were tested too, unless a doubt says otherwise, but are taken as open shells only where all four functionals prefer that by 8 kJ/mol or more, since exact exchange favours it. Other singlet molecules are restricted and untested. r²SCAN has no exact exchange, and usually puts barriers too low. Spin–orbit coupling is left out, but for the levels of free O, OH and halogen atoms, which are from separate first-order PBE0 runs in our DFT code.", "thermal_terms": "Ideal gases at 1 bar, of rigid rotors with unscaled harmonic vibrations, each in one conformer. The entropy of modes under about 100 cm⁻¹ is damped by Grimme's formula. All the methods share these terms.", "rates": "Transition-state theory from the free reactants over each saddle, with Eckart's tunnelling. That is in series with their meeting, as hard spheres 5 Å across, and with the products' parting, by detailed balance with such a meeting (or for a single product, with its falling apart at kT/h). They're forward rates, in the limit of high pressure, with any complex in a steady state. An error of 10 kJ/mol changes one eightfold at 300 °C. The shared entropies' error can be tenfold too, and isn't in the spread."}, "known_errors": ["Against measurements on small molecules, ωB97M-V missed three of our five marks. Its reaction enthalpies are off by 7 kJ/mol on average (8%) in 27 cases with no transition metal, which passed, and by 20 (24%) in 14 with one, which missed. Its 16 rates of abstraction are off threefold on average, which passed. Its 12 other rates are off twentyfold, and their changes between like cases by 106%, which missed. The worst are its only two of transition metals: Ti(NMe2)4 with NH3 is ten million times too slow, for no known reason, and Fe(CO)4 with H2, which changes spin, 20,000 times too fast. Its 20 activation energies are off by 7 kJ/mol (42%), which missed. In that order CCSD(T), which lacks that Ti case, is off by 6%, 16%, elevenfold, eightfold and 21%. Four more cases have no calculated rate. Nearly all the rates are of silanes and germanes, and none is of Mo, W, Ru, Rh or Ir, nor of an exchange between centres, a silylation, an addition to an oxo or a transfer of O.", "In 47 random cases with a rate, most of them small, a separate search from other random starts gave one over ten times higher in 1 (2%), by 300,000 times, and over ten times lower in 2.", "DFT refines only the potential's lowest saddle for a stage, unless that fails. "], "molecules": {"Mo((CH3)3CN)2(N(CH3)2)2": {"spin": "singlet", "reacting_bonds": ["Mo–N 1.96 Å, order 0.81"], "charges_e": ["Mo +0.76"], "dipole_D": 0.44, "symmetry_number": 2}, "N2H4": {"spin": "singlet", "reacting_bonds": ["H–N 1.02 Å, order 0.99"], "dipole_D": 2.04, "symmetry_number": 2}, "Mo((CH3)3CN)2(N(CH3)2)(NH2NH)": {"spin": "singlet", "reacting_bonds": ["Mo–N 1.96 Å, order 0.95; summed over that group's 2 donor atoms, 1.03"], "charges_e": ["Mo +0.75"], "dipole_D": 1.89, "symmetry_number": 1}, "HN(CH3)2": {"spin": "singlet", "reacting_bonds": ["H–N 1.01 Å, order 0.98"], "dipole_D": 1.07, "symmetry_number": 1}}, "reaction_enthalpy_at_298_K_kJ_mol": {"ωB97M-V": 2.7, "PW6B95-D3(BJ)": 3.1, "PBE0-D3(BJ)": 3.0, "r²SCAN-D4": -0.7, "range": "3.8 kJ/mol, of values near zero", "signs": "too near zero to tell"}, "of_which_zero_point_kJ_mol": 1.6, "reaction_entropy_at_298_K_J_mol_K": 3.5, "ωB97M-V_reaction_free_energy_at_1_bar_kJ_mol": {"100 °C": 1.0, "200 °C": 0.0, "300 °C": -1.1, "400 °C": -2.3}, "paths": [{"whole_spin": "singlet", "tries": 224, "path": "The lowest found. A lower one may exist.", "stages": [{"saddle_between": "the reactants' complex and the products' complex, by descents on the potential, whose saddle is like this one", "imaginary_mode_cm-1": "1275i", "enthalpy_over_the_free_reactants_at_298_K_kJ_mol": {"ωB97M-V": 37.4, "PW6B95-D3(BJ)": 41.5, "PBE0-D3(BJ)": 32.5, "r²SCAN-D4": 29.8, "range": "11.7 kJ/mol, 33% of their mean size", "signs": "agree"}, "of_which_zero_point_kJ_mol": -1.1, "entropy_at_298_K_J_mol_K": -206.3, "parting": ["Mo–N 2.21 Å, order 0.58", "H–N 1.31 Å, order 0.47"], "forming": ["Mo–N 2.26 Å, order 0.59; summed over that group's 2 donor atoms, 0.65", "H–N 1.26 Å, order 0.48"], "charge_on_the_first_reactants_atoms_e": 0.08, "structure_Å": "Mo 0.00 0.00 0.00; C 2.88 -2.76 0.09; H 3.02 -2.35 1.11; H 3.40 -2.10 -0.61; H 3.35 -3.75 0.04; C 1.38 -2.84 -0.25; C 0.67 -3.77 0.75; H -0.41 -3.81 0.54; H 1.08 -4.79 0.69; H 0.80 -3.41 1.78; C 1.19 -3.37 -1.68; H 0.12 -3.43 -1.92; H 1.67 -2.69 -2.40; H 1.64 -4.37 -1.79; N 0.79 -1.53 -0.17; C -4.01 -0.10 -0.97; H -4.23 -0.04 0.11; H -4.85 -0.61 -1.47; H -3.93 0.92 -1.36; C -2.69 -0.86 -1.20; C -2.79 -2.28 -0.62; H -3.60 -2.85 -1.11; H -1.84 -2.81 -0.79; H -2.98 -2.24 0.46; C -2.36 -0.92 -2.69; H -3.14 -1.46 -3.25; H -2.28 0.10 -3.11; H -1.39 -1.42 -2.84; N -1.63 -0.13 -0.53; C 1.15 -0.46 2.85; H 1.14 -0.20 3.92; H 1.38 -1.54 2.76; H 1.98 0.09 2.37; N -0.11 -0.12 2.20; C -1.24 -0.81 2.79; H -1.21 -1.90 2.58; H -1.27 -0.67 3.88; H -2.18 -0.41 2.36; C 1.97 0.38 -2.29; H 2.55 -0.37 -1.76; H 2.67 1.14 -2.69; H 1.49 -0.10 -3.17; N 1.00 1.01 -1.41; C 0.34 2.12 -2.08; H 1.08 2.87 -2.42; H -0.22 1.78 -2.98; H -0.36 2.62 -1.41; N -0.05 2.01 1.03; H -0.17 1.12 1.98; H -0.87 2.58 0.82; N 1.10 2.86 0.97; H 1.71 2.50 0.23; H 1.61 2.79 1.85"}], "lowest_complexes_found": [{"what": "the products' complex", "enthalpy_over_the_free_reactants_at_298_K_kJ_mol": {"ωB97M-V": -29.9, "PW6B95-D3(BJ)": -24.4, "PBE0-D3(BJ)": -25.0, "r²SCAN-D4": -28.3, "range": "5.5 kJ/mol, 20% of their mean size", "signs": "agree"}, "entropy_at_298_K_J_mol_K": -206.6, "parting": ["Mo–N 2.37 Å, order 0.38", "H–N 2.41 Å, order 0.00"], "forming": ["Mo–N 2.05 Å, order 0.89; summed over that group's 2 donor atoms, 0.92", "H–N 1.02 Å, order 0.92"], "charge_on_the_first_reactants_atoms_e": 0.08}]}], "rates": {"°C": [100, 200, 300, 400], "log10_rate_constant_cm3_per_molecule_and_s": {"ωB97M-V": [-21.8, -20.6, -19.8, -19.1], "PW6B95-D3(BJ)": [-22.4, -21.1, -20.1, -19.4], "PBE0-D3(BJ)": [-21.2, -20.1, -19.3, -18.7], "r²SCAN-D4": [-20.8, -19.8, -19.1, -18.5], "range": [1.6, 1.3, 1.0, 0.9]}, "ωB97M-V_log10_chance_per_collision": [-12.4, -11.3, -10.5, -9.8], "ωB97M-V_limited_at_300_°C_by": "a saddle", "ωB97M-V_tunnelling_factor_at_the_highest_saddle": [3.1, 2.0, 1.6, 1.4]}, "run_times": ["search over shapes, conformers and spins, with the learned potential OrbMol-v2, 2 runs (43 to 47 atoms): 220 to 395 s each on 16 vCPUs (AMD EPYC, Intel Xeon).", "ωB97X-D3(BJ) relaxations and vibrations, and single points in four functionals, in PySCF, 2 runs (43 to 47 atoms): 7,108 to 9,578 s each on 32 vCPUs (AMD EPYC, Intel Xeon).", "search over shapes, conformers and spins, with the learned potential OrbMol-v2, 2 runs (6 to 10 atoms): 16 to 25 s each on 4 vCPUs (AMD EPYC).", "ωB97X-D3(BJ) relaxations and vibrations, and single points in four functionals, in PySCF, 2 runs (6 to 10 atoms): 35 to 95 s each on 4 vCPUs (AMD EPYC).", "search for a reaction's path, with the learned potential OrbMol-v2 (53 atoms): 6,227 s on 16 vCPUs (AMD EPYC).", "ωB97X-D3(BJ) saddle search and vibrations, and single points in four functionals, in PySCF (53 atoms): 19,871 s on 32 vCPUs (AMD EPYC).", "ωB97X-D3(BJ) relaxation of a complex, its vibrations, and single points in four functionals, in PySCF (53 atoms): 18,231 s on 32 vCPUs (AMD EPYC).", "search for a reaction's path, with the learned potential OrbMol-v2 (53 atoms): 5,164 s on 32 vCPUs (AMD EPYC)."]}